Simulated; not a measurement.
{"formula": "Gd2O2(CO3)", "space_group": "Ama2", "property": "magnetic ground state among collinear orders", "method": {"name": "r²SCAN", "program": "dft", "known_error": "On compounds whose moments are Gd's in our tests, it told rightly whether a magnet has a net moment or is an antiferromagnet in 74 of 88, and gave a net moment to 14 of the 68 antiferromagnets. Its competing phases and elements may have used any of our builds. Put on one zero, their energies agreed within 0.13 meV per atom in nine of ten, but about one magnetic run in fifty ended in another state."}, "notes": ["The moments are spins alone, and a site's is that within a sphere whose radius is about 0.4 of its atom's shortest bond.", "The gap in r²SCAN is typically 20 to 30% too narrow, by our tests."], "caution": "Some of these results are doubtful; see the notes after them.", "structure": {"cell": {"a": 15.332, "b": 6.688, "c": 3.951}, "sites": [["Gd", "8c", 0.0938, 0.1674, 0], ["C", "4b", 0.25, 0.0359, 0.3878], ["O", "4b", 0.25, 0.1254, 0.1043], ["O", "8c", 0.0573, 0.3318, 0.5024], ["O", "8c", 0.1757, 0.4932, 0.0225]], "relaxed_in": "r²SCAN", "starting_structure": "a guess, made by putting other elements into another crystal's structure, and relaxing or resizing it with learned potentials"}, "values": {"magnetic_order": "antiferromagnetic", "kind_of_order_is_decided_in_this_method": true, "net_moment_μB_per_formula_unit": 0.0, "site_moments_μB": {"Gd": [6.87, -6.87]}, "list_of_orders": [{"order": "the ground state's order (spins opposed in all of the Gd–Gd pairs at 3.66 Å, none at 3.88 Å and all at 4.79 Å)", "energy_meV_per_magnetic_atom": -2.9}, {"order": "spins opposed in 2/3 of the Gd–Gd pairs at 3.66 Å, all at 3.88 Å and all at 4.79 Å", "energy_meV_per_magnetic_atom": -2.7}, {"order": "spins opposed in all of the Gd–Gd pairs at 3.66 Å, none at 3.88 Å and none at 4.79 Å", "energy_meV_per_magnetic_atom": -2.7}, {"order": "spins opposed in 2/3 of the Gd–Gd pairs at 3.66 Å, half at 3.88 Å and all at 4.79 Å", "energy_meV_per_magnetic_atom": -2.7}, {"order": "parallel spins", "energy_meV_per_magnetic_atom": 0}]}, "ground_state": {"method": "r²SCAN", "program": "dft", "energy_above_hull_meV_per_atom": 0}, "notes_on_the_results": {"notes": ["By their coarse meshes of k-points, the list's energies can be several meV off.", "Spins are opposed in all of the Gd–Gd pairs at 3.66 Å and in none at 3.88 Å. The spins form alternating (100) layers, 2.9 to 4.8 Å apart. The pairs that O bridges at over 140° are Gd–O–Gd at 4.79 Å (156°), all opposed.", "This is the lowest state found from 11 collinear starts. The list's distances and energies, per Gd, are from rougher runs with fewer k-points, on the structure relaxed from parallel spins. With the full k-points, and relaxed only where that promised a gain, this state lies 2.9 meV per Gd below parallel spins. Relaxing this order promised next to no gain, so its structure is the one to which the parallel start relaxed. The list leaves out further states, from −2.5 up."]}}